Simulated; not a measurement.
{"property": "local vibrational modes of a defect", "host": "bixbyite In₂O₃", "formula": "In2O3", "defect": "an interstitial N", "symbol": "N_i", "charge": "0", "space_group_of_the_host": "Ia-3", "series": ["Local modes of an interstitial atom in bixbyite In₂O₃", "Local modes of N_i in bixbyite In₂O₃, by charge", "Local modes of N_i(0) across hosts"], "method": "Every value is calculated by DFT, and not measured, in the plane-wave PAW program VASP 6.6.1, and is in the meta-GGA r²SCAN unless it's under another method's name. The cell has 80 sites, on the lattice of r²SCAN in our DFT code, with one mean-value k-point, a cutoff of 500 eV and the PAW files In_d, N_GW_new and O_GW_new. Each run began with a rough one in PBEsol. The form and spin that it starts from were the lowest at this charge in HSE06, in a search of many sites, shapes and spins in our DFT code, in which this charge is stable for some Fermi levels. That leaves out states whose carrier spreads into the host's bands. Such a search misses a lower form in about 4% of cases. r²SCAN relaxed that start, and moved the light atom (N#1) by ±0.02 Å along three axes. The other force constants began as the perfect supercell's in r²SCAN, with guessed springs for new bonds. Those that a local mode needs were then calculated, by further moves along it, until at least 95% of it lay along calculated moves. That analysis is by our own code. To compare methods, the screened hybrid HSE06 and the GGAs PBEsol and RPBE were each set to relax the defect in that cell, and to move it there along the highest of those modes, up to three (only the highest of a degenerate set), allowing for a small change in their shape. All keep that one lattice. Each method's own would change its values. There is no dispersion term, spin–orbit coupling, temperature or zero-point expansion of the lattice.", "lab_check": "For modes of heavier atoms, r²SCAN passed a check against 45 measured lines in semiconductors, with none in an oxide. It found no mode for one. Its harmonic values of the rest were 2.0% off on average and 9% at worst, and its changes between defects in one host were 8% off, with the right sign in 269 of the 270 that were over 3%. HSE06 was about 2% off, and PBEsol and RPBE 3 to 4% too low. Over both H and heavier atoms, 45 isotope shifts were 4.6% off. Most of the measured lines were read in abstracts, reviews and tables, and no mode in a gap of the host's bands was among them.", "known_error": "In 95 defects in oxides, nitrides and other crystals with wide gaps, a cell of about twice this size changed local modes by 0.5% on average and 2.6% at most, but for one that relaxed otherwise. A 2×2×2 k-mesh changed those of about 120 defects by 0.2% on average and 3% at most. Harder PAW files at 950 eV changed 115 defects' modes by 0.5% on average and 7% at most. Moving every atom changed three defects' by at most 0.2%. A mode near a band's edge can count as local in one cell and not in another, and one can be missed if it's weakly localised, above all in a gap, or if it lies mostly on a displaced neighbour. Under 1,000 cm⁻¹ HSE06's values, which come from its forces, are now and then rough. ", "definitions": "A local mode here lies outside the perfect crystal's phonon bands (over 1% above their top, or in a gap and 2.5% clear of them), and has at least 30% of its kinetic energy on the light atoms and their neighbours. The defect's other atoms may have modes of their own, which are given apart, and only where they were calculated and lie over 2% above the bands. The point group is that of the atoms within about 3 Å of the defect, to 0.05 Å. Modes that it makes degenerate are given as one, at their mean, since the cell's shape and its k-points can split them, and can lower the point group too. Wavenumbers are harmonic unless they're called anharmonic, and are for each element's commonest isotope. Whether a mode shows in infrared absorption or Raman scattering isn't calculated. A light atom's force constants and own wavenumbers are with every other atom held, along its three principal axes, and aren't lines of a spectrum. Its quartiles are those of the wavenumbers among which its kinetic energy along that axis is shared once all atoms move. Inside the host's bands these are rough, since they rest mostly on the perfect crystal's force constants, and are no sharp lines. A small v is a vacancy.", "notes": ["The perfect host's force constants were calculated with the PAW file In_d_GW in place of In_d."], "structure_in_r²SCAN": {"shape": "One N lies 0.45 Å from a 4-fold site of O, with 1 O at 1.35 Å and 3 In at 2.13 to 2.37 Å. One O lies between the sites, with 1 N at 1.35 Å, 2 In at 2.08 to 2.32 Å and 1 O at 2.68 Å. Those two atoms are 1.35 Å apart.", "point_group": "C1", "atoms_Å": {"N#1": "0.000 0.000 0.000", "O#2": "0.779 -1.082 0.232", "In#3": "-0.679 -1.281 -1.566", "In#4": "-0.537 1.384 1.566", "In#5": "1.641 1.341 -1.056", "O#6": "0.864 -0.015 -2.622", "O#7": "0.890 2.682 0.517"}, "largest_force_left_eV/Å": 0.006}, "electrons_in_r²SCAN": {"net_spin_μB": 1, "moments_in_the_atoms'_spheres_μB": {"N#1": 0.4, "O#2": 0.31}, "least_gap_within_one_spin_at_the_k_point_eV": 1.13, "energies_of_other_net_spins_above_it_unrelaxed_eV": {"3 μB": 1.63}}, "top_of_the_host's_phonon_bands_in_r²SCAN": "628 cm⁻¹, from the force constants of a perfect cell of 160 sites. Those lack the long-range field of the longest longitudinal optical waves, which may lie higher, or in a gap. Without that field a gap among the optical bands can also close, and a mode in it then isn't listed.", "local_modes": [{"r²SCAN_wavenumber_cm⁻¹": 1158, "degeneracy": 1, "lies": "84% above the host's phonon bands", "motion": "It mainly stretches O#2–N#1.", "shares_of_its_kinetic_energy": {"N#1": 0.5, "O#2": 0.5}, "moves_for_a_longest_of_1": {"N#1": "-0.56 0.82 -0.11", "O#2": "0.59 -0.67 0.28"}, "changes_of_bonds_with_those_moves": {"N#1–O#2": 1.92, "N#1–In#3": 0.24, "N#1–In#4": -0.6, "N#1–In#5": -0.13}, "direction_of_N#1's_move": "13° from a ⟨110⟩ direction", "isotopes_in_r²SCAN": [{"change": "¹⁵N in place of ¹⁴N at N#1", "wavenumber_cm⁻¹": 1139, "shift_cm⁻¹": -19.3}, {"change": "¹⁸O in place of ¹⁶O at O#2", "wavenumber_cm⁻¹": 1126, "shift_cm⁻¹": -32.4}], "by_method_cm⁻¹": {"r²SCAN": 1158, "HSE06": 1255, "PBEsol": 1155, "RPBE": 1130}, "methods'_range_as_%_of_their_mean": 10.6}, {"r²SCAN_wavenumber_cm⁻¹": 642, "degeneracy": 1, "lies": "2% above the host's phonon bands, but so near them that the longest longitudinal optical waves, which the cell lacks, may reach it", "motion": "N#1 moves to and fro between In#3 and In#4, lengthening one distance as it shortens the other: an asymmetric stretch.", "shares_of_its_kinetic_energy": {"N#1": 0.59, "In#3": 0.03, "O#7": 0.03}, "moves_for_a_longest_of_1": {"N#1": "0.24 0.43 0.87", "O#2": "-0.10 0.06 -0.06", "In#3": "-0.02 -0.04 -0.05", "O#6": "0.12 0.01 -0.10", "O#7": "-0.12 -0.16 0.02"}, "changes_of_bonds_with_those_moves": {"N#1–In#3": 1.05, "N#1–In#4": -0.89}, "direction_of_N#1's_move": "23° from a ⟨110⟩ direction", "isotopes_in_r²SCAN": [{"change": "¹⁵N in place of ¹⁴N at N#1", "no_value": "It then mixes with other modes, or no longer counts as local."}], "by_method_cm⁻¹": {"r²SCAN": 642, "HSE06": 651, "PBEsol": 625, "RPBE": 636}, "methods'_range_as_%_of_their_mean": 4.1}, {"r²SCAN_wavenumber_cm⁻¹": 281, "degeneracy": 1, "lies": "in the gap between the host's phonon bands, from 259 to 290 cm⁻¹", "shares_of_its_kinetic_energy": {"N#1": 0.42, "O#6": 0.12, "O#7": 0.08, "In#4": 0.05, "In#3": 0.03}, "moves_for_a_longest_of_1": {"N#1": "-0.74 -0.46 0.49", "O#2": "0.09 0.04 -0.06", "In#3": "0.05 0.06 0.05", "In#4": "0.06 -0.02 -0.10", "O#6": "0.02 -0.06 0.49", "O#7": "0.26 -0.29 -0.12"}, "changes_of_bonds_with_those_moves": {"N#1–In#3": -0.24, "N#1–In#4": -0.35, "N#1–In#5": 1.0}, "direction_of_N#1's_move": "13° from a ⟨111⟩ direction", "isotopes_in_r²SCAN": [{"change": "¹⁵N in place of ¹⁴N at N#1", "wavenumber_cm⁻¹": 277, "shift_cm⁻¹": -4.1}], "by_method_cm⁻¹": {"r²SCAN": 281, "HSE06": 274, "PBEsol": 277, "RPBE": 284}, "methods'_range_as_%_of_their_mean": 3.4}], "light_atoms_in_r²SCAN": [{"atom": "N#1", "neighbours_Å": {"O#2": 1.353, "In#3": 2.134, "In#4": 2.158, "In#5": 2.368}, "principal_axes": [{"axis": "-0.53 0.85 -0.04", "force_constant_eV/Å²": 37.1, "own_wavenumber_cm⁻¹": 849, "quartiles_cm⁻¹": [240, 640, 1160]}, {"axis": "-0.35 -0.27 -0.90", "force_constant_eV/Å²": 17.8, "own_wavenumber_cm⁻¹": 588, "quartiles_cm⁻¹": [580, 640, 640]}, {"axis": "0.77 0.46 -0.44", "force_constant_eV/Å²": 5.85, "own_wavenumber_cm⁻¹": 337, "quartiles_cm⁻¹": [280, 280, 380]}]}], "bonds_by_method_Å": {"N#1–O#2": {"r²SCAN": 1.353, "HSE06": 1.333, "PBEsol": 1.343, "RPBE": 1.357}}, "host_crystal": {"primitive_cell_Å": ["5.0785 5.0785 5.0785", "5.0785 -5.0785 -5.0785", "-5.0785 5.0785 -5.0785"], "supercell_matrices": {"80 sites": [[1, 0, 1], [0, 1, 1], [-1, -1, 0]]}}, "run_times": ["r²SCAN relaxation, force constants and local modes, in VASP, in the small cell (81 atoms): 5,211 s on 16 vCPUs (AMD EPYC).", "HSE06 relaxation and displacements, in VASP, in the small cell (81 atoms): 7,319 s on 32 vCPUs (Intel Xeon).", "PBEsol relaxation and displacements, in VASP, in the small cell (81 atoms): 925 s on 16 vCPUs (AMD EPYC).", "RPBE relaxation and displacements, in VASP, in the small cell (81 atoms): 1,639 s on 16 vCPUs (AMD EPYC).", "r²SCAN single point at another spin, in VASP, in the small cell (81 atoms): 208 s on 16 vCPUs (Intel Xeon)."]}